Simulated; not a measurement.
{"formula": "Na2BeH4", "space_group": "Pnma", "property": "orbital make-up of the electronic states", "method": {"name": "r²SCAN, with Löwdin's projections of the states", "program": "our DFT code", "known_error": "In our tests on 61 crystals, our DFT code and VASP agreed within 0.05 eV on a centre and 1 point on a share nine times in ten, but another choice of orbitals often changes a share by 10 to 60% of itself, and typically moves a centre by 0.1 eV, or by 0.3 for an early metal's d and 0.7 for a metal's p."}, "notes": ["Our DFT code projects the states on free atoms' orbitals, made orthogonal by Löwdin's method, and our own script averages over energy, so counts and shares are approximate.", "A shell's centre is the mean energy of the middle 80% of its filled states, over all its element's atoms, and its marks are the means around their 10% and 90% points. Its count includes its share of the bonds, so a formally empty shell has one too.", "Energies are from the valence-band top, and states are counted down to −12 eV. A shell may have gaps between its marks, so its centre is a mean and needn't be a level. Weight in a distant band can pull a mark far out, and the centre too.", "The shares of the highest filled and the lowest empty state are means over any states that are degenerate with them. Those within 0.3 eV can differ, since a flatter band nearby can outweigh that state.", "The remaining notes are on the crystal's structure and ground state.", "The gap in r²SCAN is typically 20 to 30% too narrow, by our tests."], "caution": "Some of these results are doubtful; see the notes after them.", "structure": {"cell": {"a": 6.539, "b": 5.021, "c": 8.847}, "sites": [["Na", "4c", 0.0134, 0.25, 0.1855], ["Na", "4c", 0.3443, 0.25, 0.91], ["Be", "4c", 0.2694, 0.25, 0.5784], ["H", "4c", 0.1957, 0.25, 0.4246], ["H", "4c", 0.4868, 0.25, 0.5848], ["H", "8d", 0.1888, 0.0177, 0.6515]], "relaxed_in": "r²SCAN", "starting_structure": "a guess, made by putting other elements into another crystal's structure, and relaxing or resizing it with learned potentials"}, "values": {"filled_shells": {"H 1s": {"electrons_per_atom": 1.2, "centre_eV": -1.58, "lower_mark_eV": -4.2, "upper_mark_eV": -0.3}}, "shares_within_0.3_eV_of_the_valence_band_top_percent": {"H 1s": 68, "the rest": 32}, "shares_within_0.3_eV_of_the_conduction_band_bottom_percent": {"H 1s": 15, "the rest": 85}, "shares_of_the_highest_filled_state_percent": {"H 1s": 70, "the rest": 30}, "shares_of_the_lowest_empty_state_percent": {"H 1s": 11, "the rest": 89}}, "ground_state": {"method": "r²SCAN", "program": "our DFT code", "energy_above_hull_meV_per_atom": 0, "magnetic_order": "none"}, "notes_on_the_results": {"notes": ["The rest of the states lies in shells that aren't named, such as most elements' outer s, or in no orbital, as between the atoms. At the conduction-band bottom it is so large that the named shells are a poor description. Most metals' empty p shells aren't projected on, so their neighbours' counts and shares take in part of that weight."]}, "run_times": {"this_property": ["Our DFT code, r²SCAN single point with density of states (28 atoms, 60 k-points, 693-point k-mesh for the density of states): 31 s on 16 vCPUs (Intel Xeon)."]}}